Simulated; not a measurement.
{"formula": "EuReH9", "space_group": "P6_3/mmc", "property": "effective masses", "method": {"name": "r²SCAN without spin–orbit coupling or phonons, as the bare bands' conductivity masses, averaged over each edge's carriers at 300 K", "program": "The DFT code and BoltzTraP2 26.3.1", "known_error": "We have no test on magnets or on bands as narrow as its holes', whose masses depend strongly on the functional, and whose real carriers often hop as small polarons."}, "notes": ["A carrier's mass is the harmonic mean over directions.", "The distance to the next band is the least at one k-point, among the states within 0.1 eV of the edge.", "A density-of-states mass is that of one band with both spins which would hold as many carriers.", "Spin–orbit coupling on its heavy atoms can change the masses markedly.", "Spin–orbit coupling splits a degenerate valence top, and can make the holes' density-of-states mass lighter.", "The moments are held in their order, which a real crystal may have lost at 300 K. Another order, even of nearly the same energy, can halve or double a heavy mass.", "r²SCAN puts europium's filled 4f states too high, so the holes here may be theirs where a real crystal's aren't.", "The remaining notes are on the crystal's structure and ground state.", "r²SCAN can make the volume of a compound of divalent Eu 5% too small.", "r²SCAN puts europium's filled 4f states too high, so the real gap may be much wider than r²SCAN's.", "With spin–orbit coupling a gap in r²SCAN is usually too narrow, so it needn't be nearer the real one than the gap without.", "r²SCAN can choose the wrong magnetic order, or give one to a crystal that really has none."], "caution": "Some of these results are doubtful; see the notes after them.", "values": {"electron_mass_mₑ": 1.2, "electron_masses_by_direction_mₑ": {"in the ab plane": 1.6, "along c": 0.85}, "electron_density_of_states_mass_mₑ": 0.76, "effective_density_of_conduction_states_at_300_K_per_cm3": 1.7e+19, "conduction_bottom_at": "Γ", "distance_to_the_next_conduction_band_of_its_spin_eV": 0.91, "distance_to_the_conduction_bottom_of_the_other_spin_eV": 0.29, "hole_mass_mₑ": 19, "hole_masses_by_direction_mₑ": {"in the ab plane": 20, "along c": 18}, "hole_density_of_states_mass_mₑ": 9.6, "effective_density_of_valence_states_at_300_K_per_cm3": 7.4e+20, "valence_top_at": "Γ", "distance_to_the_next_valence_band_of_its_spin_eV": 0.0, "distance_to_the_valence_top_of_the_other_spin_eV": "over 3"}, "structure": {"cell": {"a": 4.94, "c": 9.091}, "sites": [["Eu", "2a", 0, 0, 0], ["Re", "2c", "1/3", "2/3", 0.25], ["H", "6h", 0.1396, 0.2792, 0.25], ["H", "12k", 0.4745, 0.949, 0.1183]], "relaxed_in": "r²SCAN", "starting_structure": "a guess, made by putting other elements into another crystal's structure, and relaxing or resizing it with learned potentials"}, "ground_state": {"method": "r²SCAN", "program": "dft", "energy_above_hull_meV_per_atom": 0, "magnetic_order": "ferromagnetic", "kind_of_order_is_decided_in_this_method": false}, "notes_on_the_results": {"notes": ["Holes, whose edge lies at Γ: 19.6 mₑ in the ab plane and 18.1 along c, with a harmonic mean of 19.1. Their density-of-states mass, that of one band with both spins which would hold as many carriers as all their valleys do, is 9.55 mₑ. Two bands of one spin meet at the edge, to within 5 meV. The other spin's edge lies about 3.14 eV lower.", "The gap of these bands, 0.59 eV, is well under HSE06's, 2.45, so their edges may be other states than the real ones, or have other shapes.", "The remaining notes are on the crystal's structure and ground state.", "The magnetic order is undecided, since the lowest states are too close to rank with confidence.", "The gap depends on the order: in r²SCAN and on the same k-points, another state, with opposed spins and no net moment, has a gap that is 0.13 eV wider."]}, "run_times": {"this_property": ["r²SCAN single point with band energies, 5 runs (22 atoms, 256 k-points, spin-polarised): from 7 s (bands at 112 k-points) to 36 s (bands at 320 k-points) on 16 vCPUs, summing to 82 s.", "BoltzTraP2, band interpolation and Boltzmann transport (22 atoms, 17 bands, 178 irreducible k-points): 13 s on 4 vCPUs (AMD EPYC).", "Together these used 23 vCPU-minutes."]}}